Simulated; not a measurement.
{"material": "P6₃/mmc MgMoN₂(10-12) on I-42d CdSnP₂(100)", "family": "junctions of semiconductors and insulators", "design": {"substrate": "CdSnP2", "film": "MgMoN2", "fit": 1}, "method": "One abrupt interface between two stoichiometric slabs in vacuum, at 0 K, with the film strained to the substrate. Indices are on the axes of each space group's standard setting. Each crystal was relaxed beforehand in r²SCAN+rVV10 in VASP. The learned potential PET-MAD ranked its faces and endings, and with D3 chose the arrangement, and but for magnetic metals and some other magnets set the film's thinning and inner displacements and each slab's far face, which DFT holds as they are. r²SCAN+rVV10 in our DFT code (PAW, 480 eV, dipole correction) relaxed up to 6 Å on each side of the interface, and the same atoms of each slab alone, for up to three pairs of endings. The values are those of the pair with the highest work of separation less the cost of its two cuts, which is the potential's less what the bare slabs gain in DFT. Band edges are those of the unstrained bulk crystals in HSE06, plus any spin–orbit shift from r²SCAN in VASP, lined up by the atoms' potentials in each slab's middle, and followed to the interface along any field there.", "check_against_measurements": {"summary": "The valence offsets were compared with published measurements on 103 pairs, whatever face was measured, and the conduction offsets on 40, many of them derived from measured gaps. They were 0.91 and 0.93 eV off (root mean square). Half of the valence offsets were within 0.38 eV, but 19 missed by over 1 eV, and the worst by 3.9 eV. Sorted afterwards, those with a face that is said to be made neutral by a partly filled plane, or with a warning of a field, did no better than predicting no change, and those with a gap of over 6 eV were about 1.2 eV off. The work and the dipole are unchecked. About a fifth of the library was added after this comparison: most of its magnets, ordered alloys and semimetals, every crystal of over 24 atoms, and those with Pr, Nd or a noble gas.", "properties": {"valence offset": {"bar": "missed, with a mean error in a change of 0.92 eV, against a bar of 0.35 and 1.76 for predicting no change", "least_change_taken_as_resolved": "0.95 eV"}, "conduction offset": {"bar": "missed, with a mean error in a change of 0.70 eV, against a bar of 0.35 and 1.42 for predicting no change", "least_change_taken_as_resolved": "0.95 eV"}}}, "warnings": ["Nothing tests how far the two crystals would react in time, or whether this interface could be grown. Other faces, endings or oxygen contents can give very different values."], "caution": "Some of these results are doubtful; see the notes after them.", "substrate": {"formula": "CdSnP2", "space_group": "I-42d", "lattice_lengths_A": [5.911, 5.911, 11.564], "face": "(100)", "cells_in_the_ending": 1, "outer_planes_before_relaxing": "P₂, Cd₂Sn₂ at 1.5 Å, P₄ at 3.0 Å (the cut goes through a plane of P₄, and leaves it partly filled, with P₂)", "on_the_relaxed_bare_face": "each element's outermost atom lies at a depth of 0.0 Å for P, 1.5 Å for Sn and 1.7 Å for Cd", "hse06_gap_eV": 1.2, "r2scan_rvv10_gap_without_spin_orbit_coupling_eV": 0.82, "spin_orbit_coupling_included": true, "bare_ionisation_energy_eV": 5.47, "bare_electron_affinity_eV": 4.27}, "film": {"formula": "MgMoN2", "space_group": "P6_3/mmc", "lattice_lengths_A": [2.906, 2.906, 10.504], "face": "(10-12)", "cells_in_the_ending": 1, "outer_planes_before_relaxing": "N, MoN at 1.1 Å, Mg₂N at 1.4 Å, Mo at 1.7 Å", "on_the_relaxed_bare_face": "each element's outermost atom lies at a depth of 0.0 Å for N, 1.0 Å for Mo and 1.0 Å for Mg", "note": "The lattice lengths are the unstrained crystal's, and the bare levels the strained film's.", "hse06_gap_eV": 1.28, "r2scan_rvv10_gap_without_spin_orbit_coupling_eV": 0.87, "spin_orbit_coupling_included": true, "bare_ionisation_energy_eV": 4.6, "bare_electron_affinity_eV": 3.32}, "fit": "2 cells of MgMoN₂(10-12) on 1 of CdSnP₂(100), with [1-210] along [010], in 68.4 Å² and 224 atoms; the film is strained by +1.7% and −0.7% in the plane and −0.1% along its normal", "values": {"valence_offset_eV": 0.51, "conduction_offset_eV": 0.59, "work_of_separation_J_per_m2": 1.67, "shortest_distance_across_A": 1.67, "interface_dipole_eV": -0.36, "alignment": "staggered (type II), with the lower conduction edge in CdSnP₂ and the higher valence edge in MgMoN₂"}, "standard_errors": {}, "definitions": {"valence_offset_eV": "The film's valence edge less the substrate's.", "conduction_offset_eV": "The film's conduction edge less the substrate's.", "work_of_separation_J_per_m2": "The energy to part the interface into two relaxed slabs, with the film still strained.", "shortest_distance_across_A": "The shortest distance between an atom of the substrate and one of the film.", "interface_dipole_eV": "How far joining raises the film's levels against the substrate's, from where a common vacuum level puts them."}, "search": ["the learned potential PET-MAD, with D3's dispersion, relaxed 32 placings, and has a work of separation of 1.50 J/m² for this one", "CdSnP₂ ends, before relaxing and in one cell of its face, in P₂, Cd₂Sn₂ at 1.5 Å, P₄ at 3.0 Å (the cut goes through a plane of P₄, and leaves it partly filled, with P₂)", "MgMoN₂ ends, before relaxing and in one cell of its face, in N, MoN at 1.1 Å, Mg₂N at 1.4 Å, Mo at 1.7 Å"], "other_endings": [], "bonding": "shortest distance across 1.67 Å (N–P, the film's atom first); contacts within 1.17 times their covalent radii and 0.7 Å of both atoms' shortest: N–P 2.9 per nm² at 1.67–1.76 Å, N–Sn 1.5 per nm² at 2.15 Å, Mo–P 2.9 per nm² at 2.50–2.57 Å, Mg–P 1.5 per nm² at 2.68 Å, Mo–Sn 1.5 per nm² at 2.82 Å, Mo–Cd 1.5 per nm² at 2.95 Å, Mg–Cd 1.5 per nm² at 3.18 Å", "structure": {"cell_A": [[5.911, 0.0, 0.0], [0.0, 11.564, 0.0], [0.0, 0.0, 60.48]], "symbols": "P P Cd Cd Sn Sn P P P P Cd Cd Sn Sn P P P P Cd Cd Sn Sn P P P P Cd Cd Sn Sn P P P P Cd Cd Sn Sn P P P P Cd Cd Sn Sn P P P P Cd Cd Sn Sn P P P P Cd Cd Sn Sn P P N Mo N Mg Mg N Mo N N Mo N Mg Mg N Mo N N Mo N Mg Mg N Mo N N Mo N Mg Mg N Mo N N Mo N Mg Mg N Mo N N Mo N Mg Mg N Mo N N Mo N Mg Mg N Mo N N Mo N Mg Mg N Mo N N Mo N Mg Mg N Mo N N Mo N Mg Mg N Mo N N Mo N Mg Mg N Mo N N Mo N Mg Mg N Mo N N Mo N Mg Mg N Mo N N Mo N Mg Mg N Mo N N Mo N Mg Mg N Mo N N Mo N Mg Mg N Mo N N Mo N Mg Mg N Mo N N Mo N Mg Mg N Mo N N Mo N Mg Mg N Mo N N Mo N Mg Mg N Mo N", "substrate_atoms": 64, "positions_from_the_learned_potential_A": [[3.88, 8.16, 6.88], [2.32, 9.69, 6.96], [5.4, 2.18, 8.75], [3.31, 6.33, 8.56], [0.06, 8.89, 8.35], [3.44, 0.09, 8.34], [4.55, 10.14, 10.01], [1.64, 1.32, 9.75], [1.31, 7.21, 9.81], [4.41, 4.33, 9.78], [2.92, 8.65, 11.29], [0.1, 0.06, 11.38], [2.9, 2.88, 11.28], [5.89, 5.75, 11.31], [1.48, 4.34, 12.74], [4.48, 7.23, 12.79], [4.39, 1.45, 12.79], [1.48, 10.12, 12.83], [0.0, 2.89, 14.26], [2.96, 5.78, 14.26], [0.0, 8.67, 14.26], [2.96, 0.0, 14.26], [4.43, 10.12, 15.7], [1.52, 1.45, 15.74], [1.43, 7.23, 15.74], [4.43, 4.34, 15.79], [2.96, 8.67, 17.22], [0.0, 0.0, 17.22], [2.96, 2.89, 17.22], [0.0, 5.78, 17.22], [1.48, 4.34, 18.65], [4.48, 7.23, 18.7], [4.39, 1.45, 18.7], [1.48, 10.12, 18.74], [0.0, 2.89, 20.18], [2.96, 5.78, 20.18], [0.0, 8.67, 20.18], [2.96, 0.0, 20.18], [4.43, 10.12, 21.61], [1.52, 1.45, 21.65], [1.43, 7.23, 21.65], [4.43, 4.34, 21.7], [2.96, 8.67, 23.13], [0.0, 0.0, 23.13], [2.96, 2.89, 23.13], [0.0, 5.78, 23.13], [1.48, 4.34, 24.56], [4.48, 7.23, 24.61], [4.39, 1.45, 24.61], [1.48, 10.12, 24.66], [0.07, 2.89, 26.12], [2.86, 5.77, 26.11], [0.04, 8.66, 26.04], [2.94, 0.01, 26.09], [4.51, 10.15, 27.47], [1.66, 1.5, 27.69], [1.23, 7.16, 27.62], [4.46, 4.39, 27.54], [3.24, 8.27, 28.56], [0.1, 0.03, 28.97], [3.59, 2.62, 29.06], [5.18, 6.31, 29.07], [1.06, 4.13, 29.88], [4.06, 0.5, 30.53], [4.14, 11.17, 53.6], [4.15, 9.71, 52.62], [2.67, 8.19, 52.63], [4.14, 6.63, 52.46], [2.67, 0.75, 52.54], [2.66, 5.01, 52.27], [4.15, 3.62, 51.85], [2.67, 10.42, 51.3], [4.15, 1.65, 51.14], [2.67, 8.51, 50.4], [4.14, 7.02, 50.27], [2.67, 5.51, 50.11], [4.15, 11.3, 50.09], [4.14, 3.93, 49.92], [2.66, 2.38, 49.75], [4.15, 9.32, 49.13], [2.66, 0.52, 48.77], [4.14, 7.45, 48.21], [2.66, 5.94, 48.02], [4.14, 4.38, 47.84], [2.67, 10.17, 47.84], [2.66, 2.83, 47.67], [4.14, 1.32, 47.47], [2.67, 8.25, 46.91], [4.14, 11.0, 46.52], [2.67, 6.38, 45.95], [4.14, 4.86, 45.76], [2.66, 3.3, 45.58], [4.14, 9.09, 45.58], [4.14, 1.75, 45.4], [2.66, 0.24, 45.2], [4.14, 7.17, 44.64], [2.66, 9.92, 44.25], [4.14, 5.3, 43.69], [2.66, 3.78, 43.49], [4.14, 2.22, 43.31], [2.67, 8.01, 43.31], [2.66, 0.67, 43.13], [4.14, 10.72, 42.93], [2.67, 6.09, 42.37], [4.14, 8.84, 41.98], [2.67, 4.22, 41.42], [4.14, 2.7, 41.22], [2.66, 1.14, 41.04], [4.14, 6.93, 41.04], [4.14, 11.16, 40.87], [2.66, 9.64, 40.67], [4.14, 5.01, 40.11], [5.62, 7.76, 39.72], [4.14, 3.14, 39.15], [2.66, 1.62, 38.96], [4.14, 0.07, 38.78], [2.67, 5.85, 38.78], [5.62, 10.08, 38.6], [4.14, 8.56, 38.4], [2.67, 3.93, 37.84], [4.14, 6.69, 37.45], [5.62, 2.06, 36.89], [4.14, 0.54, 36.69], [2.66, 10.55, 36.51], [4.14, 4.77, 36.51], [4.14, 9.0, 36.35], [2.66, 7.48, 36.15], [4.15, 2.86, 35.58], [5.62, 5.61, 35.21], [4.15, 0.98, 34.62], [2.67, 11.02, 34.45], [4.15, 9.46, 34.26], [2.67, 3.69, 34.25], [5.62, 7.93, 34.1], [4.13, 6.41, 33.91], [2.67, 1.75, 33.29], [4.13, 4.55, 32.94], [5.63, 11.4, 32.43], [4.15, 9.9, 32.2], [2.68, 8.43, 31.98], [4.17, 2.67, 31.96], [4.1, 6.85, 31.86], [2.63, 5.4, 31.72], [5.68, 3.5, 30.73], [1.19, 11.17, 53.6], [1.19, 9.71, 52.62], [5.62, 8.19, 52.63], [1.19, 6.63, 52.46], [5.62, 0.75, 52.54], [5.62, 5.01, 52.27], [1.2, 3.62, 51.85], [5.62, 10.42, 51.3], [1.19, 1.65, 51.14], [5.62, 8.51, 50.4], [1.19, 7.02, 50.27], [5.62, 5.51, 50.11], [1.19, 11.3, 50.09], [1.19, 3.93, 49.92], [5.62, 2.38, 49.75], [1.19, 9.32, 49.13], [5.62, 0.52, 48.77], [1.19, 7.45, 48.21], [5.62, 5.94, 48.02], [1.19, 4.38, 47.84], [5.62, 10.17, 47.84], [5.62, 2.83, 47.67], [1.18, 1.32, 47.47], [5.62, 8.25, 46.91], [1.19, 11.0, 46.52], [5.62, 6.38, 45.95], [1.18, 4.86, 45.76], [5.62, 3.3, 45.58], [1.19, 9.09, 45.58], [1.19, 1.75, 45.4], [5.62, 0.24, 45.2], [1.19, 7.17, 44.64], [5.62, 9.92, 44.25], [1.19, 5.3, 43.69], [5.62, 3.78, 43.49], [1.19, 2.22, 43.31], [5.62, 8.01, 43.31], [5.62, 0.67, 43.13], [1.18, 10.72, 42.93], [5.62, 6.09, 42.37], [1.19, 8.84, 41.98], [5.62, 4.22, 41.42], [1.18, 2.7, 41.22], [5.62, 1.14, 41.04], [1.19, 6.93, 41.04], [1.19, 11.16, 40.87], [5.62, 9.64, 40.67], [1.19, 5.01, 40.11], [2.66, 7.76, 39.72], [1.19, 3.14, 39.15], [5.62, 1.62, 38.96], [1.19, 0.07, 38.78], [5.62, 5.85, 38.78], [2.66, 10.08, 38.6], [1.18, 8.56, 38.4], [5.62, 3.93, 37.84], [1.19, 6.69, 37.45], [2.67, 2.06, 36.89], [1.18, 0.54, 36.69], [5.62, 10.55, 36.51], [1.19, 4.77, 36.51], [1.19, 9.0, 36.35], [5.62, 7.48, 36.15], [1.19, 2.86, 35.58], [2.66, 5.61, 35.21], [1.19, 0.97, 34.62], [5.62, 11.03, 34.45], [1.19, 9.47, 34.27], [5.63, 3.69, 34.24], [2.66, 7.93, 34.11], [1.19, 6.42, 33.92], [5.62, 1.75, 33.3], [1.21, 4.55, 32.96], [2.65, 11.39, 32.43], [1.19, 10.02, 32.12], [5.61, 8.42, 31.96], [1.18, 2.5, 31.97], [1.22, 6.91, 31.86], [5.64, 5.39, 31.68], [2.52, 3.54, 30.65]], "relaxed_positions_A": [[3.88, 8.16, 6.88], [2.32, 9.69, 6.96], [5.4, 2.18, 8.75], [3.31, 6.33, 8.56], [0.06, 8.89, 8.35], [3.44, 0.09, 8.34], [4.55, 10.14, 10.01], [1.64, 1.32, 9.75], [1.31, 7.21, 9.81], [4.41, 4.33, 9.78], [2.92, 8.65, 11.29], [0.1, 0.06, 11.38], [2.9, 2.88, 11.28], [5.89, 5.75, 11.31], [1.48, 4.34, 12.74], [4.48, 7.23, 12.79], [4.39, 1.45, 12.79], [1.48, 10.12, 12.83], [0.0, 2.89, 14.26], [2.96, 5.78, 14.26], [0.0, 8.67, 14.26], [2.96, 0.0, 14.26], [4.43, 10.12, 15.7], [1.52, 1.45, 15.74], [1.43, 7.23, 15.74], [4.43, 4.34, 15.79], [2.96, 8.67, 17.22], [0.0, 0.0, 17.22], [2.96, 2.89, 17.22], [0.0, 5.78, 17.22], [1.48, 4.34, 18.65], [4.48, 7.23, 18.7], [4.39, 1.45, 18.7], [1.48, 10.12, 18.74], [0.0, 2.89, 20.18], [2.96, 5.78, 20.18], [0.0, 8.67, 20.18], [2.96, 0.0, 20.18], [4.43, 10.12, 21.61], [1.52, 1.45, 21.65], [1.43, 7.23, 21.65], [4.43, 4.34, 21.7], [2.96, 8.67, 23.13], [0.0, 0.0, 23.13], [2.96, 2.89, 23.13], [0.0, 5.78, 23.13], [1.48, 4.34, 24.56], [4.48, 7.23, 24.61], [4.39, 1.45, 24.61], [1.48, 10.12, 24.66], [0.08, 2.86, 26.09], [2.82, 5.82, 26.11], [-0.01, 8.73, 26.07], [2.99, -0.05, 26.11], [4.66, 10.32, 27.59], [1.67, 1.49, 27.64], [1.24, 7.24, 27.64], [4.49, 4.4, 27.47], [3.29, 8.41, 28.44], [0.74, 0.31, 29.65], [3.6, 2.63, 28.96], [5.14, 6.32, 29.01], [1.02, 4.08, 29.8], [4.04, 0.4, 30.4], [4.1, 11.14, 53.56], [4.11, 9.68, 52.58], [2.63, 8.16, 52.59], [4.1, 6.59, 52.42], [2.63, 0.71, 52.5], [2.62, 4.98, 52.23], [4.11, 3.59, 51.81], [2.63, 10.38, 51.26], [4.1, 1.62, 51.1], [2.63, 8.48, 50.36], [4.1, 6.98, 50.23], [2.63, 5.48, 50.07], [4.1, 11.26, 50.05], [4.1, 3.89, 49.88], [2.62, 2.35, 49.71], [4.1, 9.29, 49.08], [2.62, 0.49, 48.73], [4.1, 7.42, 48.17], [2.62, 5.91, 47.98], [4.1, 4.35, 47.8], [2.62, 10.13, 47.8], [2.62, 2.8, 47.62], [4.1, 1.28, 47.43], [2.62, 8.22, 46.86], [4.1, 10.97, 46.47], [2.62, 6.34, 45.91], [4.1, 4.83, 45.72], [2.62, 3.27, 45.54], [4.1, 9.06, 45.54], [4.1, 1.72, 45.36], [2.62, 0.2, 45.16], [4.1, 7.14, 44.6], [2.62, 9.89, 44.21], [4.1, 5.26, 43.65], [2.62, 3.75, 43.45], [4.1, 2.19, 43.27], [2.62, 7.98, 43.27], [2.62, 0.64, 43.09], [4.1, 10.69, 42.89], [2.62, 6.06, 42.33], [4.1, 8.81, 41.94], [2.62, 4.19, 41.38], [4.1, 2.67, 41.18], [2.62, 1.11, 41.0], [4.1, 6.9, 41.0], [4.1, 11.12, 40.82], [2.62, 9.61, 40.63], [4.1, 4.98, 40.06], [5.58, 7.73, 39.67], [4.1, 3.11, 39.11], [2.62, 1.59, 38.92], [4.1, 0.03, 38.74], [2.62, 5.82, 38.74], [5.58, 10.04, 38.56], [4.1, 8.53, 38.36], [2.62, 3.9, 37.8], [4.1, 6.65, 37.41], [5.58, 2.03, 36.85], [4.1, 0.51, 36.65], [2.62, 10.52, 36.47], [4.1, 4.74, 36.47], [4.1, 8.97, 36.3], [2.62, 7.45, 36.11], [4.1, 2.82, 35.53], [5.58, 5.57, 35.16], [4.1, 0.95, 34.57], [2.62, 11.0, 34.38], [4.1, 9.42, 34.21], [2.63, 3.65, 34.2], [5.58, 7.89, 34.06], [4.1, 6.38, 33.86], [2.62, 1.71, 33.23], [4.1, 4.51, 32.87], [5.59, 11.35, 32.36], [4.1, 9.87, 32.15], [2.63, 8.38, 31.9], [4.13, 2.63, 31.87], [4.08, 6.82, 31.84], [2.61, 5.38, 31.63], [5.67, 3.44, 30.68], [1.15, 11.14, 53.56], [1.15, 9.68, 52.58], [5.58, 8.16, 52.59], [1.15, 6.59, 52.42], [5.58, 0.71, 52.5], [5.58, 4.98, 52.23], [1.15, 3.59, 51.81], [5.58, 10.38, 51.26], [1.15, 1.62, 51.1], [5.58, 8.48, 50.36], [1.15, 6.98, 50.23], [5.58, 5.48, 50.07], [1.15, 11.26, 50.05], [1.15, 3.89, 49.88], [5.58, 2.35, 49.71], [1.15, 9.29, 49.08], [5.58, 0.49, 48.73], [1.15, 7.42, 48.17], [5.58, 5.91, 47.98], [1.14, 4.35, 47.8], [5.58, 10.13, 47.8], [5.58, 2.8, 47.62], [1.14, 1.28, 47.43], [5.58, 8.22, 46.86], [1.14, 10.97, 46.47], [5.58, 6.34, 45.91], [1.14, 4.83, 45.72], [5.58, 3.27, 45.54], [1.15, 9.06, 45.54], [1.15, 1.72, 45.36], [5.58, 0.2, 45.16], [1.15, 7.14, 44.6], [5.58, 9.89, 44.21], [1.15, 5.26, 43.65], [5.58, 3.75, 43.45], [1.14, 2.19, 43.27], [5.58, 7.98, 43.27], [5.58, 0.64, 43.09], [1.14, 10.69, 42.89], [5.58, 6.06, 42.33], [1.14, 8.81, 41.94], [5.58, 4.19, 41.38], [1.14, 2.67, 41.18], [5.58, 1.11, 41.0], [1.15, 6.9, 41.0], [1.15, 11.12, 40.82], [5.58, 9.61, 40.63], [1.15, 4.98, 40.06], [2.62, 7.73, 39.67], [1.15, 3.11, 39.11], [5.58, 1.59, 38.92], [1.14, 0.03, 38.74], [5.58, 5.82, 38.74], [2.62, 10.04, 38.56], [1.14, 8.53, 38.36], [5.58, 3.9, 37.8], [1.14, 6.65, 37.41], [2.62, 2.03, 36.85], [1.14, 0.51, 36.65], [5.58, 10.52, 36.47], [1.15, 4.74, 36.47], [1.14, 8.97, 36.3], [5.58, 7.45, 36.11], [1.15, 2.82, 35.53], [2.62, 5.58, 35.16], [1.14, 0.95, 34.57], [5.58, 10.99, 34.4], [1.14, 9.42, 34.21], [5.59, 3.66, 34.19], [2.62, 7.89, 34.06], [1.15, 6.39, 33.87], [5.57, 1.71, 33.25], [1.19, 4.53, 32.9], [2.58, 11.35, 32.33], [1.14, 9.91, 32.08], [5.56, 8.37, 31.88], [1.15, 2.48, 31.94], [1.16, 6.84, 31.83], [5.6, 5.36, 31.63], [2.48, 3.5, 30.58]], "largest_force_eV_per_A": 0.063}, "notes_on_the_results": {"known_limit": "Our DFT code often warns that a k-mesh, which is shifted off Γ, lacks the crystal's symmetry. For 107 bulk crystals with that warning, the HSE06 gaps were within 0.1 eV of VASP's. Its effect on the slabs is untested. ", "warnings": ["CdSnP₂'s bare levels, and so the dipole, are those of its partly filled plane, and may be far from a real surface's. So may the line-up, where the crystals hardly bond.", "Alone, the slab of MgMoN₂ has states deep in its gap, as a face that isn't fully reconstructed does. Its bare levels, the dipole and the work may therefore be far from a real surface's, and so may the line-up where the crystals hardly bond.", "The joined cell has next to no gap in r²SCAN, so the offsets depend on how the states there are filled."]}, "run_times": ["structure search with the learned potential PET-MAD and D3 (224 atoms): 545 s on 16 vCPUs (AMD EPYC).", "r²SCAN+rVV10 potentials and edges of a bulk crystal in our DFT code, 2 runs (8 atoms): 4 to 12 s each on 16 vCPUs (AMD EPYC).", "HSE06 band edges of a bulk crystal in our DFT code, 2 runs (8 atoms): 5 to 9 s each on 16 vCPUs (AMD EPYC).", "r²SCAN+rVV10 relaxation of a slab in our DFT code, 3 runs (64 to 224 atoms): 241 to 1,665 s each on 16 vCPUs (AMD EPYC, Intel Xeon).", "r²SCAN+rVV10 single point of a slab in our DFT code, 3 runs (64 to 224 atoms): 35 to 304 s each on 16 vCPUs (AMD EPYC)."]}